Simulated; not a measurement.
{"subject": "Diffusion of H along the Σ5 (310)[001] symmetric tilt boundary of Rh (fcc)", "series": ["Solutes and the host's own atoms diffusing along the Σ5 (310)[001] symmetric tilt boundary of Rh (fcc), in which the moving element changes", "Diffusion of H along grain boundaries of Rh (fcc), in which the boundary changes", "Diffusion of H along the Σ5 (310)[001] symmetric tilt boundary of metals, in which the host changes"], "method": "Plane-wave PAW r²SCAN, at a cutoff of 510 eV, with no spin–orbit coupling, zero-point energy, tunnelling or entropy. The periodic cell has 152 sites and one defect, 9.7 Å from its images. Its size is fixed, as are the atoms at its second boundary, 11.8 Å away. The perfect crystal's cell has 108 sites, and meshes that are about as dense. A learned potential proposed the defect's forms and the hops between them, some of several atoms at once, within about 4.5 Å of the boundary. An optimiser of ours then relaxed on r²SCAN's forces the forms that might be lowest, and the forms and saddles of the lowest routes, aiming at 0.03 eV/Å, on 4 k-points and with a Gaussian smearing of 0.25 eV. Those runs had no spin. Hops in which atoms pass from site to site in a ring round the cell were left out. Each relaxed hop was traced from end to end, in steps that move no atom by more than about 0.7 Å, so a short one may have no points but its ends and its top. No frequencies were calculated. Each energy is a single point on 28 k-points, with a search for lower electronic states, extrapolated from a smearing of 0.15 eV. There the program solves a few k-points and interpolates to the rest, and the search's trials take a coarser mesh. The other methods are such single points on r²SCAN's deciding structures, on 28 k-points, scaled to their own volume of Rh: PBEsol (480 eV, lengths × 0.9943) and RPBE (480 eV, lengths × 1.0142). Lengths, charges and moments are r²SCAN's. A route is a chain of hops that carries H on without end, at least partly along the named direction, and its migration barrier is its highest point over that defect's lowest form. Each activation energy counts from the lowest state in its own cell, so where the boundary binds the mover it can have a higher one than the crystal and still carry more. An activation energy adds the cost of forming that defect from the lowest state of H in the same cell, with the host's atoms taken from or given to the perfect crystal. H was made to travel only as an interstitial.", "known_errors": "In random cases without a gap, a second search, twice as hard and on another potential, changed the easiest direction's value by 0.03 eV on average (2% of the mean value), and by over 0.1 eV in 4 of 32, and the other direction's by 0.02 eV on average (1% of the mean value), and by over 0.1 eV in 3 of 32. In tests, mostly of metals' grain boundaries, a new search in a cell of about twice the area changed the easiest direction's value by 0.15 eV on average (8% of the mean value), and by over 0.1 eV in 7 of 12, and the other direction's by 0.13 eV on average (6% of the mean value), and by over 0.1 eV in 3 of 11. One ordered boundary or interface at 0 K isn't a real one, which is more disordered and has many routes.", "lab_check": "This sort missed its lab check, of activation energies in metals. Differences between guests in one metal were off by 0.41 eV, or 148% of their measured size. Differences between metals' self-diffusion were off by 0.50 eV, or 54% of their measured size. Most guests' measurements are of the triple product, which includes segregation, and were compared with the route's top over the guest in the perfect crystal. The median of three of our higher-energy boundaries stood for a polycrystal. Each was taken in its easiest direction, though a real polycrystal needs the harder ones too.", "clean_boundary": {"method": "r²SCAN", "crystal": "fcc", "sigma": 5, "disorientation_deg": 36.87, "energy_J_m2": 1.458, "excess_volume_A": 0.35, "work_of_separation_J_m2": 4.14, "roomiest_hole_radius_A": 2.08, "roomiest_hole_radius_in_the_bulk_A": 1.9, "repeat_in_coincidence_cells": 1, "found_by": "A search of 3,467 trials on interatomic potentials, ranked by the learned PET-MAD, varied the grains' slide, the boundary's number of atoms and its repeat, at the crystal's composition. r²SCAN relaxed the lowest candidates, and this is the lowest of those that ended soundly, or the simplest that ties with it."}, "in_the_perfect_crystal": [{"defect": "H on a site", "searched": {"PET-MAD": {"starts": 5, "forms": 1}, "r²SCAN": {"forms": 1}}, "forms": [{"form": "A", "H": {"neighbours_A": {"Rh": [1.81, 1.81, 1.81]}, "next_atom_beyond_those_A": 2.94, "Voronoi_volume_A3": 12.0, "from_the_nearest_Rh_site_A": 1.25, "Bader_charge_e": -0.11}, "over_the_lowest_form_eV": {"r²SCAN": 0.0}}], "lowest_form_over_the_lowest_state_of_H_here_eV": {"r²SCAN": 1.33, "PBEsol": 1.6, "RPBE": 1.29}}, {"defect": "H as an interstitial", "searched": {"PET-MAD": {"starts": 23, "forms": 2, "paths": 8}, "r²SCAN": {"forms": 2, "paths": 1}}, "forms": [{"form": "A", "H": {"neighbours_A": {"Rh": [1.94, 1.94, 1.94, 1.94, 1.94, 1.94]}, "next_atom_beyond_those_A": 3.3, "Voronoi_volume_A3": 7.3, "Bader_charge_e": -0.1}, "over_the_lowest_form_eV": {"r²SCAN": 0.0}}, {"form": "B", "H": {"neighbours_A": {"Rh": [1.74, 1.74, 1.74, 1.74]}, "next_atom_beyond_those_A": 3.16, "Voronoi_volume_A3": 8.3, "Bader_charge_e": -0.18}, "over_the_lowest_form_eV": {"r²SCAN": 0.24}}], "lowest_form_over_the_lowest_state_of_H_here_eV": {"r²SCAN": 0.0, "PBEsol": 0.0, "RPBE": 0.0}, "main_hops": [{"hop": 1, "between_forms": ["A", "B"], "atoms_that_move_A": [["H", 1.64]], "H_at_the_top": {"neighbours_A": {"Rh": [1.67, 1.67, 1.68]}, "next_atom_beyond_those_A": 2.21, "Voronoi_volume_A3": 8.2, "Bader_charge_e": -0.14}, "top_over_its_two_ends_eV": {"r²SCAN": [0.38, 0.14]}, "top_over_the_lowest_form_eV": {"r²SCAN": 0.38}}], "lowest_route_in_any_direction": {"hops_in_a_repeat": 2, "repeat_A": 2.69, "highest_hop": 1, "migration_barrier_eV": {"r²SCAN": 0.38, "PBEsol": 0.49, "RPBE": 0.37}}}], "at_the_boundary": [{"defect": "H on a site", "searched": {"PET-MAD": {"starts": 23, "forms": 8}, "r²SCAN": {"forms": 3}}, "forms": [{"form": "A", "H": {"height_A": 1.95, "neighbours_A": {"Rh": [1.77, 1.84, 1.89]}, "next_atom_beyond_those_A": 2.5, "Voronoi_volume_A3": 11.9, "from_the_nearest_Rh_site_A": 1.29, "Bader_charge_e": -0.12}, "over_the_lowest_form_eV": {"r²SCAN": 0.0}}, {"form": "B", "H": {"height_A": 0.09, "neighbours_A": {"Rh": [1.83, 1.85, 1.86]}, "next_atom_beyond_those_A": 2.58, "Voronoi_volume_A3": 12.3, "from_the_nearest_Rh_site_A": 1.28, "Bader_charge_e": -0.15}, "over_the_lowest_form_eV": {"r²SCAN": 0.01}}], "lowest_form_over_the_lowest_state_of_H_here_eV": {"r²SCAN": 1.18, "PBEsol": 1.33, "RPBE": 1.09}}, {"defect": "H as an interstitial", "searched": {"PET-MAD": {"starts": 69, "forms": 18, "paths": 139}, "r²SCAN": {"forms": 4, "paths": 4, "further_tops_looked_at": 20}}, "forms": [{"form": "A", "H": {"height_A": 0.33, "neighbours_A": {"Rh": [1.85, 1.93, 1.94, 1.94, 2.09]}, "next_atom_beyond_those_A": 2.91, "Voronoi_volume_A3": 9.3, "Bader_charge_e": -0.12}, "over_the_lowest_form_eV": {"r²SCAN": 0.0}}, {"form": "B", "H": {"height_A": 0.66, "neighbours_A": {"Rh": [1.8, 1.87, 1.92, 2.0]}, "next_atom_beyond_those_A": 2.51, "Voronoi_volume_A3": 9.6, "Bader_charge_e": -0.12}, "over_the_lowest_form_eV": {"r²SCAN": 0.07}}, {"form": "C", "H": {"height_A": 0.4, "neighbours_A": {"Rh": [1.78, 1.88, 1.9, 2.04, 2.36]}, "next_atom_beyond_those_A": 2.8, "Voronoi_volume_A3": 9.6, "Bader_charge_e": -0.12}, "over_the_lowest_form_eV": {"r²SCAN": 0.08}}, {"form": "D", "H": {"height_A": 0.8, "neighbours_A": {"Rh": [1.84, 1.93, 1.94, 1.94, 2.14, 2.19]}, "next_atom_beyond_those_A": 2.77, "Voronoi_volume_A3": 8.0, "Bader_charge_e": -0.1}, "over_the_lowest_form_eV": {"r²SCAN": 0.14}}], "lowest_form_over_the_lowest_state_of_H_here_eV": {"r²SCAN": 0.0, "PBEsol": 0.0, "RPBE": 0.0}, "main_hops": [{"hop": 1, "between_forms": ["A", "C"], "atoms_that_move_A": [["H", 1.92]], "H_at_the_top": {"height_A": 0.61, "neighbours_A": {"Rh": [1.73, 1.79, 1.86]}, "next_atom_beyond_those_A": 2.38, "Voronoi_volume_A3": 9.8, "Bader_charge_e": -0.1}, "top_over_its_two_ends_eV": {"r²SCAN": [0.08, 0.0]}, "top_over_the_lowest_form_eV": {"r²SCAN": 0.08}}, {"hop": 2, "between_forms": ["C", "C"], "atoms_that_move_A": [["H", 1.8]], "H_at_the_top": {"height_A": 0.61, "neighbours_A": {"Rh": [1.73, 1.79, 1.87]}, "next_atom_beyond_those_A": 2.37, "Voronoi_volume_A3": 9.8, "Bader_charge_e": -0.1}, "top_over_its_two_ends_eV": {"r²SCAN": [0.0, 0.0]}, "top_over_the_lowest_form_eV": {"r²SCAN": 0.08}}, {"hop": 3, "between_forms": ["A", "C"], "atoms_that_move_A": [["H", 1.75]], "H_at_the_top": {"height_A": 0.35, "neighbours_A": {"Rh": [1.77, 1.87, 1.9]}, "next_atom_beyond_those_A": 2.32, "Voronoi_volume_A3": 9.6, "Bader_charge_e": -0.11}, "top_over_its_two_ends_eV": {"r²SCAN": [0.1, 0.02]}, "top_over_the_lowest_form_eV": {"r²SCAN": 0.1}}, {"hop": 4, "between_forms": ["C", "D"], "atoms_that_move_A": [["H", 1.59]], "H_at_the_top": {"height_A": 0.37, "neighbours_A": {"Rh": [1.78, 1.78, 1.82]}, "next_atom_beyond_those_A": 2.27, "Voronoi_volume_A3": 8.7, "Bader_charge_e": -0.11}, "top_over_its_two_ends_eV": {"r²SCAN": [0.09, 0.02]}, "top_over_the_lowest_form_eV": {"r²SCAN": 0.16}}], "lowest_route_along_[001]": {"hops_in_a_repeat": 3, "repeat_A": {"[001]": 3.8, "[1-30]": 0.0}, "highest_hop": 4, "migration_barrier_eV": {"r²SCAN": 0.16, "PBEsol": 0.18, "RPBE": 0.14}}, "lowest_route_along_[1-30]": {"hops_in_a_repeat": 4, "repeat_A": {"[001]": 0.0, "[1-30]": 6.01}, "highest_hop": 3, "migration_barrier_eV": {"r²SCAN": 0.1, "PBEsol": 0.11, "RPBE": 0.09}}}], "result": {"in the perfect crystal": {"carried_in_r²SCAN_by": "H as an interstitial", "activation_energy_eV": {"r²SCAN": 0.38, "PBEsol": 0.49, "RPBE": 0.37}}, "along [001]": {"carried_in_r²SCAN_by": "H as an interstitial", "activation_energy_eV": {"r²SCAN": 0.16, "PBEsol": 0.18, "RPBE": 0.14}}, "along [1-30]": {"carried_in_r²SCAN_by": "H as an interstitial", "activation_energy_eV": {"r²SCAN": 0.1, "PBEsol": 0.11, "RPBE": 0.09}}, "segregation_energy_eV_negative_if_bound": {"r²SCAN": -0.36, "PBEsol": -0.34, "RPBE": -0.29}, "easiest_top_over_the_lowest_state_in_the_perfect_crystal_eV": {"r²SCAN": -0.26, "PBEsol": -0.24, "RPBE": -0.2}, "easiest_direction_less_the_perfect_crystal_eV": {"r²SCAN": -0.28, "PBEsol": -0.38, "RPBE": -0.28}, "agreement": "The methods agree on the sign. In r²SCAN, PBEsol and RPBE the activation energy is lower along the boundary. They span 0.10 eV, or 26% of the largest.", "with_the_segregation_energy_counted": {"about": "That difference plus the segregation energy is the change in the activation energy of the flux of H, while it's dilute and in equilibrium with the perfect crystal. A strongly bound one soon fills its sites, and then gains less.", "easiest_direction_less_the_perfect_crystal_eV": {"r²SCAN": -0.64, "PBEsol": -0.73, "RPBE": -0.57}, "agreement": "The methods agree on the sign. In r²SCAN, PBEsol and RPBE that flux has a lower activation energy along the boundary. They span 0.16 eV, or 22% of the largest."}, "log10_rates": {"about": "The common logarithm of (kT/h) exp(−E/kT), per second, with that activation energy as E. The prefactor is assumed, and entropies and correlation are left out, so it may be off by a few powers of ten.", "at_100_C": {"easiest direction": {"r²SCAN": 11.5, "PBEsol": 11.4, "RPBE": 11.7, "spread": 0.3}, "perfect crystal": {"r²SCAN": 7.8, "PBEsol": 6.3, "RPBE": 7.9, "spread": 1.6}}, "at_400_C": {"easiest direction": {"r²SCAN": 12.4, "PBEsol": 12.3, "RPBE": 12.5, "spread": 0.2}, "perfect crystal": {"r²SCAN": 10.3, "PBEsol": 9.5, "RPBE": 10.4, "spread": 0.9}}}}, "structures": {"of": "H as an interstitial, at the boundary, relaxed in r²SCAN", "cell_A": [[7.6012, 6.0093, 0.0], [-7.6012, 6.0093, 0.0], [0.0, 0.0, 23.541]], "boundary_at_z_A": 11.77, "symbols": "Rh Rh Rh Rh Rh Rh Rh Rh Rh Rh Rh Rh Rh Rh Rh Rh Rh Rh Rh Rh Rh Rh Rh Rh Rh Rh Rh Rh Rh Rh Rh Rh Rh Rh Rh Rh Rh Rh Rh Rh Rh Rh Rh Rh Rh Rh Rh Rh Rh Rh Rh Rh Rh Rh Rh Rh Rh Rh Rh Rh Rh Rh Rh Rh Rh Rh Rh Rh Rh Rh Rh Rh Rh Rh Rh Rh Rh Rh Rh Rh Rh Rh Rh Rh Rh Rh Rh Rh Rh Rh Rh Rh Rh Rh Rh Rh Rh Rh Rh Rh Rh Rh Rh Rh Rh Rh Rh Rh Rh Rh Rh Rh Rh Rh Rh Rh Rh Rh Rh Rh Rh Rh Rh Rh Rh Rh Rh Rh Rh Rh Rh Rh Rh Rh Rh Rh Rh Rh Rh Rh Rh Rh Rh Rh Rh Rh Rh Rh Rh Rh Rh Rh H", "lowest_form_A": [[-1.9, 8.8, 0.58], [-3.8, 6.89, 0.99], [-1.9, 11.11, 1.77], [-1.9, 8.11, 21.77], [-3.8, 9.9, 22.55], [-1.9, 11.8, 22.96], [1.9, 2.79, 0.58], [0.0, 0.88, 0.99], [1.9, 5.11, 1.77], [1.9, 2.1, 21.77], [0.0, 3.89, 22.55], [1.9, 5.79, 22.96], [1.9, 8.8, 0.58], [0.0, 6.89, 0.99], [1.9, 11.11, 1.77], [1.9, 8.11, 21.77], [0.0, 9.9, 22.55], [1.9, 11.8, 22.96], [5.7, 8.8, 0.58], [3.8, 6.89, 0.99], [5.7, 11.11, 1.77], [5.7, 8.11, 21.77], [3.8, 9.9, 22.55], [5.7, 11.8, 22.96], [-3.8, 9.31, 2.26], [-1.9, 7.51, 2.85], [-3.8, 11.7, 3.48], [-1.9, 9.9, 4.11], [-3.8, 8.1, 4.68], [-1.9, 6.31, 5.26], [-3.8, 10.51, 5.88], [-1.9, 8.7, 6.5], [-3.8, 6.91, 7.08], [-1.9, 11.12, 7.66], [-3.8, 9.32, 8.28], [-1.9, 7.5, 8.91], [-3.8, 11.72, 9.5], [-1.9, 9.91, 10.0], [-3.8, 8.12, 10.78], [-1.91, 6.22, 11.18], [-1.91, 9.23, 12.36], [-3.8, 11.13, 12.77], [-1.91, 6.91, 13.54], [-3.8, 8.72, 14.04], [-1.9, 10.51, 14.63], [-3.8, 6.32, 15.26], [-1.9, 8.13, 15.89], [-3.8, 9.92, 16.46], [-1.9, 11.71, 17.04], [-3.8, 7.51, 17.66], [-1.9, 9.32, 18.28], [-3.8, 11.11, 18.86], [-1.9, 6.9, 19.43], [-3.8, 8.7, 20.06], [-1.9, 10.52, 20.69], [-3.8, 6.3, 21.28], [0.0, 3.3, 2.27], [1.9, 1.5, 2.85], [-0.0, 5.7, 3.48], [1.9, 3.89, 4.11], [0.0, 2.09, 4.68], [1.9, 0.3, 5.26], [-0.0, 4.5, 5.88], [1.9, 2.69, 6.5], [-0.0, 0.9, 7.08], [1.9, 5.12, 7.65], [-0.0, 3.32, 8.28], [1.9, 1.49, 8.91], [-0.0, 5.71, 9.5], [1.92, 3.9, 9.98], [-0.0, 2.1, 10.74], [1.9, 0.21, 11.19], [1.92, 3.22, 12.35], [-0.01, 5.17, 12.78], [1.9, 0.9, 13.54], [-0.0, 2.7, 14.08], [1.9, 4.51, 14.64], [-0.0, 0.31, 15.26], [1.9, 2.12, 15.89], [-0.0, 3.92, 16.47], [1.9, 5.7, 17.04], [-0.0, 1.5, 17.66], [1.9, 3.31, 18.28], [-0.0, 5.1, 18.86], [1.9, 0.89, 19.43], [-0.0, 2.69, 20.06], [1.9, 4.51, 20.69], [-0.0, 0.29, 21.27], [0.0, 9.31, 2.26], [1.9, 7.51, 2.85], [-0.0, 11.7, 3.48], [1.9, 9.9, 4.11], [0.0, 8.1, 4.68], [1.9, 6.31, 5.26], [-0.0, 10.51, 5.88], [1.9, 8.7, 6.5], [-0.0, 6.91, 7.08], [1.9, 11.12, 7.66], [-0.0, 9.31, 8.28], [1.89, 7.5, 8.91], [-0.0, 11.7, 9.49], [1.9, 9.91, 10.0], [-0.0, 8.12, 10.79], [1.9, 6.22, 11.18], [1.9, 9.23, 12.35], [-0.01, 11.13, 12.76], [1.9, 6.91, 13.54], [-0.0, 8.72, 14.04], [1.89, 10.51, 14.63], [-0.0, 6.32, 15.26], [1.9, 8.13, 15.89], [-0.0, 9.92, 16.46], [1.9, 11.71, 17.04], [-0.0, 7.51, 17.66], [1.9, 9.32, 18.28], [-0.0, 11.11, 18.86], [1.9, 6.9, 19.43], [-0.0, 8.7, 20.06], [1.9, 10.52, 20.69], [-0.0, 6.3, 21.28], [3.8, 9.31, 2.26], [5.7, 7.51, 2.85], [3.8, 11.7, 3.48], [5.7, 9.9, 4.11], [3.8, 8.1, 4.68], [5.7, 6.31, 5.26], [3.8, 10.51, 5.88], [5.7, 8.7, 6.5], [3.8, 6.91, 7.08], [5.7, 11.13, 7.65], [3.79, 9.32, 8.28], [5.7, 7.5, 8.91], [3.79, 11.72, 9.5], [5.68, 9.91, 9.98], [3.8, 8.12, 10.78], [5.7, 6.22, 11.19], [5.68, 9.23, 12.35], [3.79, 11.13, 12.77], [5.69, 6.91, 13.54], [3.8, 8.72, 14.04], [5.69, 10.52, 14.64], [3.8, 6.32, 15.26], [5.7, 8.12, 15.89], [3.8, 9.92, 16.46], [5.7, 11.71, 17.04], [3.8, 7.51, 17.66], [5.7, 9.32, 18.28], [3.8, 11.11, 18.86], [5.7, 6.9, 19.43], [3.8, 8.7, 20.06], [5.7, 10.52, 20.69], [3.8, 6.3, 21.28], [0.0, 3.36, 12.1]], "top_of_the_easiest_route_A": [[-1.9, 8.8, 0.58], [-3.8, 6.89, 0.99], [-1.9, 11.11, 1.77], [-1.9, 8.11, 21.77], [-3.8, 9.9, 22.55], [-1.9, 11.8, 22.96], [1.9, 2.79, 0.58], [0.0, 0.88, 0.99], [1.9, 5.11, 1.77], [1.9, 2.1, 21.77], [0.0, 3.89, 22.55], [1.9, 5.79, 22.96], [1.9, 8.8, 0.58], [0.0, 6.89, 0.99], [1.9, 11.11, 1.77], [1.9, 8.11, 21.77], [0.0, 9.9, 22.55], [1.9, 11.8, 22.96], [5.7, 8.8, 0.58], [3.8, 6.89, 0.99], [5.7, 11.11, 1.77], [5.7, 8.11, 21.77], [3.8, 9.9, 22.55], [5.7, 11.8, 22.96], [-3.8, 9.31, 2.26], [-1.9, 7.51, 2.85], [-3.8, 11.71, 3.48], [-1.9, 9.9, 4.11], [-3.8, 8.11, 4.68], [-1.9, 6.32, 5.26], [-3.8, 10.52, 5.88], [-1.9, 8.71, 6.5], [-3.8, 6.92, 7.08], [-1.9, 11.13, 7.66], [-3.8, 9.33, 8.28], [-1.9, 7.52, 8.91], [-3.8, 11.73, 9.5], [-1.9, 9.92, 10.0], [-3.8, 8.13, 10.77], [-1.91, 6.26, 11.18], [-1.9, 9.22, 12.36], [-3.81, 11.12, 12.76], [-1.91, 6.9, 13.55], [-3.8, 8.71, 14.04], [-1.9, 10.5, 14.63], [-3.8, 6.31, 15.26], [-1.9, 8.12, 15.89], [-3.8, 9.91, 16.46], [-1.9, 11.7, 17.04], [-3.8, 7.5, 17.66], [-1.9, 9.32, 18.28], [-3.8, 11.11, 18.86], [-1.9, 6.89, 19.43], [-3.8, 8.7, 20.06], [-1.9, 10.52, 20.69], [-3.8, 6.3, 21.28], [0.0, 3.3, 2.27], [1.9, 1.5, 2.85], [0.0, 5.7, 3.48], [1.9, 3.89, 4.11], [0.0, 2.1, 4.68], [1.9, 0.31, 5.26], [-0.0, 4.51, 5.88], [1.9, 2.7, 6.5], [-0.0, 0.91, 7.08], [1.9, 5.12, 7.66], [0.0, 3.32, 8.28], [1.9, 1.5, 8.91], [0.0, 5.73, 9.48], [1.91, 3.91, 10.0], [0.02, 2.1, 10.77], [1.9, 0.21, 11.19], [1.9, 3.21, 12.36], [0.01, 5.13, 12.78], [1.9, 0.89, 13.54], [0.0, 2.69, 14.06], [1.9, 4.5, 14.63], [-0.0, 0.3, 15.26], [1.9, 2.11, 15.89], [-0.0, 3.9, 16.46], [1.9, 5.7, 17.04], [-0.0, 1.5, 17.66], [1.9, 3.31, 18.28], [-0.0, 5.1, 18.86], [1.9, 0.88, 19.43], [-0.0, 2.69, 20.06], [1.9, 4.51, 20.69], [0.0, 0.29, 21.27], [0.0, 9.31, 2.26], [1.9, 7.51, 2.85], [-0.0, 11.71, 3.48], [1.9, 9.9, 4.11], [0.0, 8.11, 4.68], [1.9, 6.32, 5.26], [-0.0, 10.52, 5.88], [1.89, 8.71, 6.5], [-0.0, 6.92, 7.08], [1.9, 11.13, 7.66], [-0.0, 9.33, 8.28], [1.9, 7.51, 8.91], [-0.0, 11.72, 9.5], [1.9, 9.92, 10.0], [0.0, 8.14, 10.78], [1.91, 6.23, 11.18], [1.9, 9.22, 12.36], [-0.01, 11.12, 12.76], [1.89, 6.9, 13.54], [-0.0, 8.71, 14.04], [1.9, 10.5, 14.63], [-0.0, 6.32, 15.27], [1.9, 8.12, 15.89], [-0.0, 9.91, 16.46], [1.9, 11.7, 17.04], [-0.0, 7.51, 17.67], [1.9, 9.32, 18.28], [-0.0, 11.11, 18.86], [1.9, 6.89, 19.43], [-0.0, 8.7, 20.06], [1.9, 10.52, 20.69], [-0.0, 6.3, 21.28], [3.8, 9.31, 2.26], [5.7, 7.51, 2.85], [3.8, 11.71, 3.48], [5.7, 9.9, 4.11], [3.8, 8.11, 4.68], [5.7, 6.32, 5.26], [3.8, 10.52, 5.88], [5.7, 8.71, 6.5], [3.8, 6.92, 7.08], [5.7, 11.13, 7.65], [3.79, 9.33, 8.28], [5.7, 7.51, 8.91], [3.79, 11.73, 9.49], [5.68, 9.93, 9.98], [3.79, 8.13, 10.77], [5.7, 6.23, 11.19], [5.68, 9.19, 12.37], [3.79, 11.12, 12.76], [5.7, 6.89, 13.55], [3.8, 8.71, 14.05], [5.7, 10.51, 14.64], [3.8, 6.31, 15.26], [5.7, 8.12, 15.89], [3.8, 9.91, 16.46], [5.7, 11.71, 17.04], [3.8, 7.5, 17.66], [5.7, 9.32, 18.28], [3.8, 11.11, 18.86], [5.7, 6.89, 19.43], [3.8, 8.7, 20.06], [5.7, 10.52, 20.69], [3.8, 6.3, 21.28], [-0.74, 4.27, 11.42]]}, "run_times": ["search for forms and paths on the learned potential PET-MAD, 13 runs (108 to 153 atoms): 3 to 328 s each on 8 vCPUs (AMD EPYC, Intel Xeon).", "search for forms and paths on the learned potential PET-MAD (153 atoms): 1,167 s on 16 vCPUs (AMD EPYC).", "r²SCAN relaxations of forms, paths and saddles in the DFT code, 17 runs (152 to 153 atoms): 165 to 1,722 s each on 16 vCPUs (AMD EPYC, Intel Xeon).", "r²SCAN single point, with a search for lower electronic states, in the DFT code, 11 runs (108 to 153 atoms): 38 to 63 s each on one H100.", "PBEsol stresses of the perfect crystal, for its lattice, in the DFT code (1 atoms): 6 s on 16 vCPUs (AMD EPYC).", "PBEsol single point, with a search for lower electronic states, in the DFT code, 3 runs (152 atoms): 619 to 706 s each on 16 vCPUs (AMD EPYC).", "RPBE stresses of the perfect crystal, for its lattice, in the DFT code (1 atoms): 5 s on 16 vCPUs (AMD EPYC).", "RPBE single point, with a search for lower electronic states, in the DFT code, 3 runs (152 atoms): 578 to 628 s each on 16 vCPUs (AMD EPYC, Intel Xeon).", "PBEsol single point, with a search for lower electronic states, in the DFT code, 7 runs (108 to 153 atoms): 21 to 42 s each on one H100.", "RPBE single point, with a search for lower electronic states, in the DFT code, 7 runs (108 to 153 atoms): 22 to 39 s each on one H100.", "r²SCAN single point, with a search for lower electronic states, in the DFT code, 5 runs (108 to 152 atoms): 302 to 1,346 s each on 16 vCPUs (AMD EPYC 9R45, Intel Xeon).", "r²SCAN relaxations of forms, paths and saddles in the DFT code, 4 runs (108 to 109 atoms): 392 to 655 s each on 8 vCPUs (Intel Xeon).", "PBEsol single point, with a search for lower electronic states, in the DFT code (108 atoms): 21 s on one H200.", "RPBE single point, with a search for lower electronic states, in the DFT code (108 atoms): 22 s on one H200."]}